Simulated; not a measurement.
{"formula": "Ag5Sn2Te7", "space_group": "C2", "property": "electric field gradients and quadrupole couplings", "method": {"name": "r²SCAN+rVV10", "program": "dft", "known_error": "In our tests on 74 crystals, 83 quadrupole couplings of various elements lay typically 10% from the measured ones, and within 25% four times in five, though small ones can be far off."}, "notes": ["The gradients are for atoms at rest. Vzz is the tensor's principal value of largest size. A site's number counts its element's sites in the structure's order.", "Spin–orbit coupling is left out, which can move the gradients at and beside Sn and Te. In our tests it moved some heavy elements' by next to nothing, and Bi's in Bi₂Se₃ by over half.", "At Sn, Te1, Te2, Te3 and Te4, a coarser mesh of k-points may change the gradient by up to a quarter, or by 0.04 × 10²¹ V/m² where it is small."], "values": {"sites": {"Ag1": {"Vzz_1e21_V_per_m2": 3.01, "asymmetry": 0.02, "Vzz_axis": "at 60° to its shortest bond (to Te)"}, "Ag2": {"Vzz_1e21_V_per_m2": 1.92, "asymmetry": 0.22, "Vzz_axis": "at 76° to its shortest bond (to Te)"}, "Ag3": {"Vzz_1e21_V_per_m2": 1.18, "asymmetry": 0.54, "Vzz_axis": "at 81° to its shortest bond (to Te)"}, "Sn": {"Vzz_1e21_V_per_m2": 7.67, "asymmetry": 0.1}, "Te1": {"Vzz_1e21_V_per_m2": -38.7, "asymmetry": 0.56}, "Te2": {"Vzz_1e21_V_per_m2": 42.0, "asymmetry": 0.05}, "Te3": {"Vzz_1e21_V_per_m2": 41.8, "asymmetry": 0.07}, "Te4": {"Vzz_1e21_V_per_m2": 41.6, "asymmetry": 0.14}}}, "structure": {"cell": {"a": 14.2, "b": 6.446, "c": 10.03, "beta": 98.82}, "sites": [["Ag", "2a", 0, 0, 0], ["Ag", "4c", 0.1424, 0.0213, 0.4331], ["Ag", "4c", 0.2098, 0.513, 0.1415], ["Sn", "4c", 0.074, 0.498, 0.7203], ["Te", "2b", 0, 0.7613, 0.5], ["Te", "4c", 0.0724, 0.2554, 0.2124], ["Te", "4c", 0.1459, 0.7662, 0.9269], ["Te", "4c", 0.2204, 0.2649, 0.6444]], "relaxed_in": "r²SCAN+rVV10", "starting_structure": "a guess, made by putting other elements into another crystal's structure, and relaxing or resizing it with learned potentials"}, "ground_state": {"method": "r²SCAN+rVV10", "program": "dft", "energy_above_hull_meV_per_atom": 38, "magnetic_order": "none"}, "notes_on_the_results": {"notes": ["By Löwdin's projections, Ag1's d orbitals hold 9.86 electrons, and dxy + dx²−y² − (dxz + dyz)/2 − dz² is +0.01, with z along the axis of Vzz; Ag2's d orbitals hold 9.87 electrons, and dxy + dx²−y² − (dxz + dyz)/2 − dz² is −0.01, with z along the axis of Vzz; Ag3's d orbitals hold 9.86 electrons, and dxy + dx²−y² − (dxz + dyz)/2 − dz² is 0.00, with z along the axis of Vzz. These counts move charge from anions to cations, so they compare only between sites with like neighbours, and to about 0.03 electron. A positive imbalance makes Vzz more positive, but uneven p orbitals, which aren't counted, often outweigh it."]}, "run_times": {"this_property": ["r²SCAN+rVV10 single point with electric field gradients, 2 runs (14 atoms): 33 s (200 k-points) and 80 s (480 k-points) on 16 vCPUs (AMD EPYC).", "r²SCAN+rVV10 single point (14 atoms, 200 k-points): 57 s on 16 vCPUs (AMD EPYC).", "Together these used 45 vCPU-minutes."]}}